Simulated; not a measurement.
{"formula": "Fr3Rb2Br5", "space_group": "C2/m", "property": "orbital make-up of the electronic states", "method": {"name": "r²SCAN+rVV10, with Löwdin's projections of the states", "program": "our DFT code", "known_error": "In our tests on 61 crystals, our DFT code and VASP agreed within 0.05 eV on a centre and 1 point on a share nine times in ten, but another choice of orbitals often changes a share by 10 to 60% of itself, and typically moves a centre by 0.1 eV, or by 0.3 for an early metal's d and 0.7 for a metal's p."}, "notes": ["Our DFT code projects the states on free atoms' orbitals, made orthogonal by Löwdin's method, and our own script averages over energy, so counts and shares are approximate.", "A shell's centre is the mean energy of the middle 80% of its filled states, over all its element's atoms, and its marks are the means around their 10% and 90% points. Its count includes its share of the bonds, so a formally empty shell has one too.", "Energies are from the valence-band top, and states are counted down to −17 eV. A shell may have gaps between its marks, so its centre is a mean and needn't be a level. Weight in a distant band can pull a mark far out, and the centre too.", "The shares of the highest filled and the lowest empty state are means over any states that are degenerate with them. Those within 0.3 eV can differ, since a flatter band nearby can outweigh that state.", "These states are calculated without spin–orbit coupling, which would split Br 4p and Rb 4p.", "The remaining notes are on the crystal's structure and ground state.", "Nearly all the compounds of Fr from which the hull is built are copies of like elements' compounds, so a missing competing phase is likelier than usual.", "The gap of a halide in r²SCAN+rVV10 is typically 25 to 35% too narrow, by our tests.", "With spin–orbit coupling a gap in r²SCAN+rVV10 is usually too narrow, so it needn't be nearer the real one than the gap without."], "caution": "Some of these results are doubtful; see the notes after them.", "values": {"filled_shells": {"Rb 4p": {"electrons_per_atom": 6.0, "centre_eV": -8.77, "lower_mark_eV": -8.8, "upper_mark_eV": -8.7}, "Br 4p": {"electrons_per_atom": 5.8, "centre_eV": -0.31, "lower_mark_eV": -0.7, "upper_mark_eV": -0.1}}, "shares_within_0.3_eV_of_the_valence_band_top_percent": {"Br 4p": 96, "the rest": 4}, "shares_within_0.3_eV_of_the_conduction_band_bottom_percent": {"Br 4p": 2, "the rest": 98}, "shares_of_the_highest_filled_state_percent": {"Br 4p": 97, "the rest": 3}, "shares_of_the_lowest_empty_state_percent": {"the rest": 100}}, "structure": {"cell": {"a": 16.715, "b": 5.045, "c": 12.509, "beta": 119.87}, "sites": [["Fr", "2a", 0, 0, 0], ["Fr", "4i", 0.2092, 0, 0.7967], ["Rb", "4i", 0.4021, 0, 0.5926], ["Br", "2c", 0, 0, 0.5], ["Br", "4i", 0.1939, 0, 0.3195], ["Br", "4i", 0.4053, 0, 0.1162]], "relaxed_in": "r²SCAN+rVV10", "starting_structure": "a guess, made by putting other elements into another crystal's structure, with its cell estimated from like compounds, by learned potentials and a fit to DFT's volumes"}, "ground_state": {"method": "r²SCAN+rVV10", "program": "our DFT code", "energy_above_hull_meV_per_atom": 41, "magnetic_order": "none"}, "notes_on_the_results": {"notes": ["The highest energy at which Rb 4p holds most of the states is −8.68 eV, and the next band begins 3.05 eV above that.", "The rest of the states lies in shells that aren't named, such as most elements' outer s, or in no orbital, as between the atoms. At the conduction-band bottom it is so large that the named shells are a poor description. Most metals' empty p shells aren't projected on, so their neighbours' counts and shares take in part of that weight."]}, "run_times": {"this_property": ["Our DFT code, r²SCAN+rVV10 single point with density of states (10 atoms, 6×6×6 k-mesh, 12×12×12 k-mesh for the density of states): 2.7 min on 16 vCPUs (Intel Xeon)."]}}